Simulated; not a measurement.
{"material": "I222 Ag₂BaSnSe₄(010) on R-3m KYS₂(0001)", "family": "junctions of semiconductors and insulators", "design": {"substrate": "KYS2", "film": "Ag2BaSnSe4", "fit": 1}, "method": "One abrupt interface between two stoichiometric slabs in vacuum, at 0 K, with the film strained to the substrate. Indices are on the axes of each space group's standard setting. Each crystal was relaxed beforehand in r²SCAN+rVV10 in VASP. The learned potential PET-MAD ranked its faces and endings, and with D3 chose the arrangement, and but for magnetic metals and some other magnets set the film's thinning and inner displacements and each slab's far face, which DFT holds as they are. r²SCAN+rVV10 in our DFT code (PAW, 480 eV, dipole correction) relaxed up to 6 Å on each side of the interface, and the same atoms of each slab alone, for up to three pairs of endings. The values are those of the pair with the highest work of separation less the cost of its two cuts, which is the potential's less what the bare slabs gain in DFT. Band edges are those of the unstrained bulk crystals in HSE06, plus any spin–orbit shift from r²SCAN in VASP, lined up by the atoms' potentials in each slab's middle, and followed to the interface along any field there.", "check_against_measurements": {"summary": "The valence offsets were compared with published measurements on 103 pairs, whatever face was measured, and the conduction offsets on 40, many of them derived from measured gaps. They were 0.91 and 0.93 eV off (root mean square). Half of the valence offsets were within 0.38 eV, but 19 missed by over 1 eV, and the worst by 3.9 eV. Sorted afterwards, those with a face that is said to be made neutral by a partly filled plane, or with a warning of a field, did no better than predicting no change, and those with a gap of over 6 eV were about 1.2 eV off. The work and the dipole are unchecked. About a fifth of the library was added after this comparison: most of its magnets, ordered alloys and semimetals, every crystal of over 24 atoms, and those with Pr, Nd or a noble gas.", "properties": {"valence offset": {"bar": "missed, with a mean error in a change of 0.92 eV, against a bar of 0.35 and 1.76 for predicting no change", "least_change_taken_as_resolved": "0.95 eV"}, "conduction offset": {"bar": "missed, with a mean error in a change of 0.70 eV, against a bar of 0.35 and 1.42 for predicting no change", "least_change_taken_as_resolved": "0.95 eV"}}}, "known_limit": "Our DFT code often warns that a k-mesh, which is shifted off Γ, lacks the crystal's symmetry. For 107 bulk crystals with that warning, the HSE06 gaps were within 0.1 eV of VASP's. Its effect on the slabs is untested.", "warnings": ["Nothing tests how far the two crystals would react in time, or whether this interface could be grown. Other faces, endings or oxygen contents can give very different values."], "caution": "Some of these results are doubtful; see the notes after them.", "substrate": {"formula": "KYS2", "space_group": "R-3m", "lattice_lengths_A": [4.027, 4.027, 21.817], "face": "(0001)", "cells_in_the_ending": 2, "outer_planes_before_relaxing": "K, S₂ at 2.2 Å", "on_the_relaxed_bare_face": "each element's outermost atom lies at a depth of 0.0 Å for K, 1.8 Å for S and 3.3 Å for Y", "hse06_gap_eV": 3.25, "r2scan_rvv10_gap_without_spin_orbit_coupling_eV": 2.68, "spin_orbit_coupling_included": true, "bare_ionisation_energy_eV": 2.45, "bare_electron_affinity_eV": -0.81}, "film": {"formula": "Ag2BaSnSe4", "space_group": "I222", "lattice_lengths_A": [7.139, 7.479, 8.349], "face": "(010)", "cells_in_the_ending": 1, "outer_planes_before_relaxing": "Se₂, Ag₂BaSn at 1.5 Å, Se₂ at 3.0 Å", "on_the_relaxed_bare_face": "each element's outermost atom lies at a depth of 0.0 Å for Se, 1.4 Å for Sn, 1.6 Å for Ag and 1.7 Å for Ba", "note": "The lattice lengths are the unstrained crystal's, and the bare levels the strained film's.", "hse06_gap_eV": 0.87, "r2scan_rvv10_gap_without_spin_orbit_coupling_eV": 0.39, "spin_orbit_coupling_included": true, "bare_ionisation_energy_eV": 5.12, "bare_electron_affinity_eV": 4.25}, "fit": "1 cell of Ag₂BaSnSe₄(010) on 4 of KYS₂(0001), with [100] along [1-100], in 56.2 Å² and 96 atoms; the film is strained by −2.3% and −3.5% in the plane and +3.6% along its normal", "values": {"valence_offset_eV": -0.65, "conduction_offset_eV": -3.02, "work_of_separation_J_per_m2": 0.24, "shortest_distance_across_A": 3.32, "interface_dipole_eV": 2.03, "alignment": "staggered (type II), with the lower conduction edge in Ag₂BaSnSe₄ and the higher valence edge in KYS₂"}, "standard_errors": {"valence_offset_eV": 0.2, "conduction_offset_eV": 0.2, "interface_dipole_eV": 0.2}, "definitions": {"valence_offset_eV": "The film's valence edge less the substrate's.", "conduction_offset_eV": "The film's conduction edge less the substrate's.", "work_of_separation_J_per_m2": "The energy to part the interface into two relaxed slabs, with the film still strained.", "shortest_distance_across_A": "The shortest distance between an atom of the substrate and one of the film.", "interface_dipole_eV": "How far joining raises the film's levels against the substrate's, from where a common vacuum level puts them.", "standard_errors": "Rough allowances for tied endings, a field in a slab, charge in r²SCAN's bands or a semimetal's gap on the k-mesh. They aren't statistical, and leave out the method's own error."}, "search": ["the learned potential PET-MAD, with D3's dispersion, relaxed 32 placings, and has a work of separation of 0.46 J/m² for this one", "KYS₂(0001) is made neutral by a partly filled outer plane, and ends, before relaxing and in 2 cells of its face, in K, S₂ at 2.2 Å", "Ag₂BaSnSe₄ ends, before relaxing and in one cell of its face, in Se₂, Ag₂BaSn at 1.5 Å, Se₂ at 3.0 Å", "Ag₂BaSnSe₄ is chiral, and the search may have laid it in either hand"], "other_endings": [], "bonding": "shortest distance across 3.32 Å (Se–K, the film's atom first); contacts within 1.17 times their covalent radii and 0.7 Å of both atoms' shortest: Se–K 5.3 per nm² at 3.32–3.57 Å, Ag–K 3.6 per nm² at 3.81–3.93 Å", "structure": {"cell_A": [[-6.04, -3.487, 0.0], [4.027, -6.974, 0.0], [0.0, 0.0, 60.48]], "symbols": "K S S Y Y S S K K S S Y Y S S K K S S Y Y S S K K S S Y Y S S K K S S Y Y S S K K S S Y Y S S K Se Se Ag Ag Ba Sn Se Se Se Se Ag Ag Ba Sn Se Se Se Se Ag Ag Ba Sn Se Se Se Se Ag Ag Ba Sn Se Se Se Se Ag Ag Ba Sn Se Se Se Se Ag Ag Ba Sn Se Se", "substrate_atoms": 48, "positions_from_the_learned_potential_A": [[-2.04, -3.5, 7.34], [-4.02, -4.64, 9.22], [2.0, -8.14, 9.18], [0.02, -2.32, 10.66], [-0.02, -9.31, 10.7], [-2.0, -3.48, 12.17], [4.01, -6.98, 12.17], [-2.01, -1.16, 14.3], [-4.03, -4.65, 14.3], [-4.03, -2.32, 16.45], [0.0, -2.32, 16.45], [-6.04, -3.49, 17.94], [-2.01, -3.49, 17.94], [-2.01, -1.16, 19.42], [-4.03, -4.65, 19.42], [0.0, -2.32, 21.57], [-4.03, -2.32, 21.57], [-2.03, -3.49, 23.64], [-2.0, -10.45, 23.65], [-4.04, -4.66, 25.2], [2.02, -8.13, 25.15], [-0.01, -2.33, 26.58], [0.01, -9.28, 26.64], [-1.99, -3.45, 28.59], [-0.03, -6.99, 7.34], [-2.01, -8.13, 9.22], [-0.01, -4.65, 9.18], [2.03, -5.81, 10.66], [-2.03, -5.82, 10.7], [0.01, -6.96, 12.17], [2.0, -3.5, 12.17], [0.0, -4.65, 14.3], [-2.01, -8.14, 14.3], [-2.01, -5.81, 16.45], [2.01, -5.81, 16.45], [-4.03, -6.97, 17.94], [0.0, -6.97, 17.94], [-0.0, -4.65, 19.42], [-2.01, -8.14, 19.42], [2.01, -5.81, 21.57], [-2.01, -5.81, 21.57], [-0.02, -6.99, 23.64], [-4.01, -6.96, 23.64], [-2.04, -8.15, 25.2], [0.02, -4.64, 25.14], [1.99, -5.82, 26.61], [-1.99, -5.8, 26.62], [-0.01, -6.96, 28.62], [-0.57, -8.93, 53.14], [0.25, -4.81, 53.14], [2.0, -3.94, 51.55], [-2.32, -9.79, 51.55], [-2.18, -3.38, 51.42], [-0.16, -6.87, 51.73], [1.84, -7.31, 50.17], [-2.16, -6.43, 50.17], [0.31, -3.61, 49.18], [-4.67, -3.15, 49.17], [-2.91, -2.11, 47.69], [-1.44, -4.65, 47.69], [2.85, -5.13, 47.68], [0.84, -1.64, 47.68], [-3.23, -5.63, 46.16], [-1.12, -1.13, 46.16], [-0.7, -8.82, 45.33], [0.37, -4.92, 45.33], [2.12, -3.86, 43.81], [3.59, -6.39, 43.81], [-2.18, -3.38, 43.8], [-0.16, -6.87, 43.8], [1.8, -7.38, 42.29], [-2.13, -6.36, 42.29], [0.31, -3.59, 41.45], [-4.67, -3.17, 41.45], [-2.91, -2.11, 39.94], [-1.44, -4.65, 39.94], [2.85, -5.13, 39.93], [0.84, -1.64, 39.93], [-3.23, -5.63, 38.41], [-1.12, -1.13, 38.41], [-0.7, -8.82, 37.58], [0.37, -4.92, 37.58], [2.13, -3.83, 36.11], [3.57, -6.42, 36.12], [-2.18, -3.38, 36.09], [-0.17, -6.87, 36.07], [1.82, -7.41, 34.56], [-2.15, -6.32, 34.56], [0.16, -3.59, 33.46], [-4.51, -3.19, 33.47], [-2.71, -2.0, 32.14], [-1.63, -4.78, 32.12], [2.87, -5.12, 32.44], [0.85, -1.65, 31.93], [-3.22, -5.93, 30.51], [-1.13, -0.84, 30.53]], "relaxed_positions_A": [[-2.04, -3.5, 7.34], [-4.02, -4.64, 9.22], [2.0, -8.14, 9.18], [0.02, -2.32, 10.66], [-0.02, -9.31, 10.7], [-2.0, -3.48, 12.17], [4.01, -6.98, 12.17], [-2.01, -1.16, 14.3], [-4.03, -4.65, 14.3], [-4.03, -2.32, 16.45], [0.0, -2.32, 16.45], [-6.04, -3.49, 17.94], [-2.01, -3.49, 17.94], [-2.01, -1.16, 19.42], [-4.03, -4.65, 19.42], [0.0, -2.32, 21.57], [-4.03, -2.32, 21.57], [-2.02, -3.5, 23.72], [-2.0, -10.45, 23.72], [-4.05, -4.66, 25.23], [2.03, -8.13, 25.2], [0.01, -2.33, 26.65], [0.0, -9.29, 26.7], [-1.98, -3.45, 28.56], [-0.03, -6.99, 7.34], [-2.01, -8.13, 9.22], [-0.01, -4.65, 9.18], [2.03, -5.81, 10.66], [-2.03, -5.82, 10.7], [0.01, -6.96, 12.17], [2.0, -3.5, 12.17], [0.0, -4.65, 14.3], [-2.01, -8.14, 14.3], [-2.01, -5.81, 16.45], [2.01, -5.81, 16.45], [-4.03, -6.97, 17.94], [0.0, -6.97, 17.94], [0.0, -4.65, 19.42], [-2.01, -8.14, 19.42], [2.01, -5.81, 21.57], [-2.01, -5.81, 21.57], [-0.01, -6.98, 23.72], [-4.01, -6.97, 23.72], [-2.03, -8.15, 25.23], [0.02, -4.64, 25.19], [2.01, -5.82, 26.69], [-2.0, -5.81, 26.69], [-0.0, -6.97, 28.59], [-0.57, -8.92, 53.11], [0.24, -4.8, 53.12], [2.0, -3.93, 51.53], [-2.33, -9.78, 51.52], [-2.18, -3.38, 51.4], [-0.16, -6.86, 51.71], [1.83, -7.31, 50.14], [-2.16, -6.43, 50.14], [0.31, -3.61, 49.15], [-4.67, -3.15, 49.15], [-2.92, -2.11, 47.66], [-1.45, -4.64, 47.66], [2.85, -5.12, 47.65], [0.84, -1.63, 47.65], [-3.23, -5.63, 46.14], [-1.13, -1.13, 46.14], [-0.7, -8.82, 45.3], [0.36, -4.91, 45.3], [2.12, -3.85, 43.79], [3.59, -6.38, 43.79], [-2.18, -3.38, 43.78], [-0.17, -6.86, 43.78], [1.8, -7.37, 42.26], [-2.14, -6.36, 42.26], [0.31, -3.58, 41.43], [-4.67, -3.17, 41.43], [-2.92, -2.11, 39.91], [-1.45, -4.64, 39.91], [2.85, -5.12, 39.9], [0.84, -1.63, 39.9], [-3.23, -5.63, 38.39], [-1.13, -1.13, 38.39], [-0.7, -8.82, 37.55], [0.36, -4.91, 37.55], [2.1, -3.84, 36.06], [3.6, -6.4, 36.06], [-2.18, -3.38, 36.02], [-0.17, -6.86, 36.02], [1.84, -7.38, 34.54], [-2.17, -6.34, 34.54], [0.15, -3.6, 33.44], [-4.53, -3.18, 33.46], [-2.71, -2.0, 32.14], [-1.67, -4.78, 32.12], [2.86, -5.11, 32.32], [0.84, -1.64, 31.9], [-3.23, -5.88, 30.46], [-1.15, -0.87, 30.51]], "largest_force_eV_per_A": 0.027}, "notes_on_the_results": {"warnings": ["KYS₂'s bare levels, and so the dipole, are those of its partly filled plane, and may be far from a real surface's. So may the line-up, where the crystals hardly bond.", "In r²SCAN's narrower gaps the two crystals' bands overlap, so charge that passes between them may make the offsets too small."]}, "run_times": ["structure search with the learned potential PET-MAD and D3 (96 atoms): 148 s on 16 vCPUs (AMD EPYC).", "r²SCAN+rVV10 potentials and edges of a bulk crystal in our DFT code, 2 runs (4 to 8 atoms): 8 s each on 16 vCPUs (AMD EPYC, Intel Xeon).", "HSE06 band edges of a bulk crystal in our DFT code, 2 runs (4 to 8 atoms): 9 to 16 s each on 16 vCPUs (AMD EPYC).", "r²SCAN+rVV10 relaxation of a slab in our DFT code, 3 runs (48 to 96 atoms): 36 to 257 s each on 16 vCPUs (AMD EPYC).", "r²SCAN+rVV10 single point of a slab in our DFT code, 3 runs (48 to 96 atoms): 37 to 317 s each on 16 vCPUs (AMD EPYC)."]}